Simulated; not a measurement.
{"series": "Selective deposition: Mo(MeCp)(CO)₂(NO) [dicarbonyl(methylcyclopentadienyl)(nitrosyl)molybdenum] on a layer of each inhibitor on amorphous SiO₂ with 4.1 OH per nm²", "what_changes": "the inhibitor", "about": "These values are gathered from the members' own records, and the series may have further members that aren't given here. A pair of members is compared in the methods that have both. The methods disagree on it if two put it in opposite orders, each by more than any stated margin, and it's otherwise too close to tell if one is within that margin. Signs are counted likewise. A percentage is null where the mean size is within the margin. Agreement between methods doesn't show that they're right.", "quantities": [{"quantity": "the whole precursor's adsorption energy on the full layer, in eV", "methods_and_checks": ["Plane-wave PAW DFT on slabs in the DFT code. Learned potentials proposed the structures, r²SCAN+rVV10 converged them, and any other method is a single point on those. Energies have no zero-point terms. Each member has the fastest of its searched reactions, by transition-state theory at 250 °C and 10 Pa, so the sort can change along the series. A product can fall back until its by-product leaves, or until a further step uses it up, which is assumed to take a second. An H atom that splits off an arriving molecule on a metal is assumed not to return. The layer is one packing in a small periodic cell, on an ideal slab, and a missing molecule repeats in every cell. A real layer has a range of gaps, and boundaries and dirt, and can spread aside to make room. A co-reactant can also change it, as by hydrolysing a silane's remaining ligands. So these numbers don't say whether a real film grows. No barrier in a layer has been checked against a measurement. Forty cases on layers were searched again, from another seed and with twice the effort. In r²SCAN+rVV10, 76 bound states moved by 0.06 eV on average (5% of the binding), and three were lower by 0.2 to 0.9 eV. 126 reactions' tops moved by 0.15 eV (13% of their mean distance from the gas's level): 12 were lower by 0.2 to 1.3 eV, and 14 higher by 0.2 to 1.0. So the fastest rate at 250 °C moved over a hundredfold on 17 of 75 faces. Both searches share their potentials and their rules for sites, and can miss the same path. These are calculated steps on ideal slabs, and no forecast of whether or where a film grows, even where the methods agree. A rule that we built on such steps called 22 of 50 published cases of selective deposition rightly (44%), where always saying “no selectivity” gets 25."], "members": [{"member": "SiMe₂(NMe₂)₂ [bis(dimethylamino)dimethylsilane]", "r²SCAN+rVV10": -0.77, "rev-vdW-DF2": -0.72, "optB88-vdW": -1.01, "HSE06-D3(BJ)": -0.82, "ωB97M-V": -0.85}, {"member": "SiMe₃(NMe₂) [(dimethylamino)trimethylsilane]", "r²SCAN+rVV10": -0.57, "rev-vdW-DF2": -0.5, "optB88-vdW": -0.77, "HSE06-D3(BJ)": -0.65, "ωB97M-V": -0.67}]}, {"quantity": "the energy of the fastest reaction's top on the full layer, from the reactants, in eV", "methods_and_checks": ["Plane-wave PAW DFT on slabs in the DFT code. Learned potentials proposed the structures, r²SCAN+rVV10 converged them, and any other method is a single point on those. Energies have no zero-point terms. Each member has the fastest of its searched reactions, by transition-state theory at 250 °C and 10 Pa, so the sort can change along the series. A product can fall back until its by-product leaves, or until a further step uses it up, which is assumed to take a second. An H atom that splits off an arriving molecule on a metal is assumed not to return. The layer is one packing in a small periodic cell, on an ideal slab, and a missing molecule repeats in every cell. A real layer has a range of gaps, and boundaries and dirt, and can spread aside to make room. A co-reactant can also change it, as by hydrolysing a silane's remaining ligands. So these numbers don't say whether a real film grows. No barrier in a layer has been checked against a measurement. Forty cases on layers were searched again, from another seed and with twice the effort. In r²SCAN+rVV10, 76 bound states moved by 0.06 eV on average (5% of the binding), and three were lower by 0.2 to 0.9 eV. 126 reactions' tops moved by 0.15 eV (13% of their mean distance from the gas's level): 12 were lower by 0.2 to 1.3 eV, and 14 higher by 0.2 to 1.0. So the fastest rate at 250 °C moved over a hundredfold on 17 of 75 faces. Both searches share their potentials and their rules for sites, and can miss the same path. These are calculated steps on ideal slabs, and no forecast of whether or where a film grows, even where the methods agree. A rule that we built on such steps called 22 of 50 published cases of selective deposition rightly (44%), where always saying “no selectivity” gets 25."], "members": [{"member": "SiMe₂(NMe₂)₂ [bis(dimethylamino)dimethylsilane]", "note": "[C₄H₁₂NSi]* + Mo(MeCp)(CO)₂(NO) → [C₄H₁₂NSi]Mo(MeCp)(CO)(NO)* + CO, where the inhibitor's group is in square brackets.", "r²SCAN+rVV10": 1.11, "rev-vdW-DF2": 1.14, "optB88-vdW": 0.95, "HSE06-D3(BJ)": 1.21, "ωB97M-V": 0.98}, {"member": "SiMe₃(NMe₂) [(dimethylamino)trimethylsilane]", "note": "Mo(MeCp)(CO)₂(NO) → Mo(MeCp)(CO)(NO)* + CO.", "r²SCAN+rVV10": 1.82, "rev-vdW-DF2": 2.17, "optB88-vdW": 1.65, "HSE06-D3(BJ)": 1.91, "ωB97M-V": 1.18}]}, {"quantity": "the whole precursor's adsorption energy on the layer with one molecule missing, in eV", "methods_and_checks": ["Plane-wave PAW DFT on slabs in the DFT code. Learned potentials proposed the structures, r²SCAN+rVV10 converged them, and any other method is a single point on those. Energies have no zero-point terms. Each member has the fastest of its searched reactions, by transition-state theory at 250 °C and 10 Pa, so the sort can change along the series. A product can fall back until its by-product leaves, or until a further step uses it up, which is assumed to take a second. An H atom that splits off an arriving molecule on a metal is assumed not to return. The layer is one packing in a small periodic cell, on an ideal slab, and a missing molecule repeats in every cell. A real layer has a range of gaps, and boundaries and dirt, and can spread aside to make room. A co-reactant can also change it, as by hydrolysing a silane's remaining ligands. So these numbers don't say whether a real film grows. No barrier in a layer has been checked against a measurement. Forty cases on layers were searched again, from another seed and with twice the effort. In r²SCAN+rVV10, 76 bound states moved by 0.06 eV on average (5% of the binding), and three were lower by 0.2 to 0.9 eV. 126 reactions' tops moved by 0.15 eV (13% of their mean distance from the gas's level): 12 were lower by 0.2 to 1.3 eV, and 14 higher by 0.2 to 1.0. So the fastest rate at 250 °C moved over a hundredfold on 17 of 75 faces. Both searches share their potentials and their rules for sites, and can miss the same path. These are calculated steps on ideal slabs, and no forecast of whether or where a film grows, even where the methods agree. A rule that we built on such steps called 22 of 50 published cases of selective deposition rightly (44%), where always saying “no selectivity” gets 25."], "members": [{"member": "SiMe₂(NMe₂)₂ [bis(dimethylamino)dimethylsilane]", "r²SCAN+rVV10": -0.77, "rev-vdW-DF2": -0.66, "optB88-vdW": -1.01, "HSE06-D3(BJ)": -0.85, "ωB97M-V": -0.88}, {"member": "SiMe₃(NMe₂) [(dimethylamino)trimethylsilane]", "r²SCAN+rVV10": -0.72, "rev-vdW-DF2": -0.66, "optB88-vdW": -0.95, "HSE06-D3(BJ)": -0.8, "ωB97M-V": -0.79}]}, {"quantity": "the energy of the fastest reaction's top on the layer with one molecule missing, from the reactants, in eV", "methods_and_checks": ["Plane-wave PAW DFT on slabs in the DFT code. Learned potentials proposed the structures, r²SCAN+rVV10 converged them, and any other method is a single point on those. Energies have no zero-point terms. Each member has the fastest of its searched reactions, by transition-state theory at 250 °C and 10 Pa, so the sort can change along the series. A product can fall back until its by-product leaves, or until a further step uses it up, which is assumed to take a second. An H atom that splits off an arriving molecule on a metal is assumed not to return. The layer is one packing in a small periodic cell, on an ideal slab, and a missing molecule repeats in every cell. A real layer has a range of gaps, and boundaries and dirt, and can spread aside to make room. A co-reactant can also change it, as by hydrolysing a silane's remaining ligands. So these numbers don't say whether a real film grows. No barrier in a layer has been checked against a measurement. Forty cases on layers were searched again, from another seed and with twice the effort. In r²SCAN+rVV10, 76 bound states moved by 0.06 eV on average (5% of the binding), and three were lower by 0.2 to 0.9 eV. 126 reactions' tops moved by 0.15 eV (13% of their mean distance from the gas's level): 12 were lower by 0.2 to 1.3 eV, and 14 higher by 0.2 to 1.0. So the fastest rate at 250 °C moved over a hundredfold on 17 of 75 faces. Both searches share their potentials and their rules for sites, and can miss the same path. These are calculated steps on ideal slabs, and no forecast of whether or where a film grows, even where the methods agree. A rule that we built on such steps called 22 of 50 published cases of selective deposition rightly (44%), where always saying “no selectivity” gets 25."], "members": [{"member": "SiMe₂(NMe₂)₂ [bis(dimethylamino)dimethylsilane]", "note": "O–H* + Mo(MeCp)(CO)₂(NO) → O–Mo(CO)₂(NO)* + MeCpH.", "rev-vdW-DF2": 1.17, "optB88-vdW": 0.72, "HSE06-D3(BJ)": 0.94, "ωB97M-V": 1.03}, {"member": "SiMe₃(NMe₂) [(dimethylamino)trimethylsilane]", "note": "O–H* + Mo(MeCp)(CO)₂(NO) → O–Mo(CO)₂(NO)* + MeCpH. Its top is a constrained structure, and no saddle. Somewhere on its path other bonds changed too, or an inhibitor was pushed up.", "r²SCAN+rVV10": 0.49, "rev-vdW-DF2": 0.71, "optB88-vdW": 0.24, "HSE06-D3(BJ)": 0.56, "ωB97M-V": 0.5}]}]}